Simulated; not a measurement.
{"formula": "CsZn2Br5", "space_group": "P2_1/m", "property": "Bader charges", "method": {"name": "r²SCAN+rVV10, with Bader's analysis of the density", "program": "our DFT code", "known_error": "In our tests on over 100 crystals, our DFT code's and VASP's mean charges of an element differed by 0.01 e in the median, and by about 0.3 e at most, in perchlorates, where our DFT code's match a calculation with all the electrons."}, "notes": ["A Bader charge is not an oxidation state: in a salt it's usually smaller, and in an alloy it also counts how the atoms share the space.", "Our own script averages the atoms' charges, and gives any maximum of the density on a bond between two like atoms of a non-metal or metalloid to those atoms.", "The remaining notes are on the crystal's structure and ground state.", "The gap of a halide in r²SCAN+rVV10 is typically 25 to 35% too narrow, by our tests."], "values": {"mean_charges_e": {"Cs": 0.86, "Zn": 1.01, "Br": -0.58}, "mean_basin_volumes_Å3": {"Cs": 38.8, "Zn": 13.8, "Br": 37.7}}, "structure": {"cell": {"a": 8.05, "b": 6.004, "c": 11.215, "beta": 109.36}, "sites": [["Cs", "2e", 0.0219, 0.25, 0.267], ["Zn", "2e", 0.3812, 0.25, 0.0487], ["Zn", "2e", 0.4623, 0.25, 0.6929], ["Br", "2e", 0.0862, 0.25, 0.9382], ["Br", "2e", 0.16, 0.25, 0.6116], ["Br", "2e", 0.5254, 0.25, 0.2673], ["Br", "2e", 0.5957, 0.25, 0.9375], ["Br", "2e", 0.6947, 0.25, 0.6175]], "relaxed_in": "r²SCAN+rVV10", "starting_structure": "a guess, made by putting other elements into another crystal's structure, and relaxing or resizing it with learned potentials"}, "ground_state": {"method": "r²SCAN+rVV10", "program": "our DFT code", "energy_above_hull_meV_per_atom": 49, "magnetic_order": "none"}, "run_times": {"this_property": ["Our DFT code, r²SCAN+rVV10 single point with Bader charges (16 atoms, 72 k-points): 19 s on 16 vCPUs (Intel Xeon)."]}}